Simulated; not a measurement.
{"property": "cleavage with guests", "host": "CoSi2", "host_structure": "fluorite-type", "plane": "(1 1 1)", "guest": "Zr on Co sites", "series": ["The cleavage of fluorite-type CoSi2 on (1 1 1), with guests on Co sites, 1 in 4 cells", "The cleavage of fluorite-type CoSi2 on (1 1 1), with Zr on Co sites"], "definition": "The guests lie in an ordered sheet at the cut. The work of separation is the energy to part the crystal at a cut, per unit area, and so is the sum of the two new faces' energies. The rigid one moves the two sides apart with no atom relaxed, and the traction is its slope with the opening. The relaxed work's change for each guest is the guest's energy on the new face less that in the crystal, which is the segregation energy in Rice and Wang's theory of embrittlement. A negative one weakens the crystal. The number of guests is fixed, as in a fast fracture, and every cell is neutral. The relaxed work takes them from their lowest form in the crystal to their lowest on a face, and the rigid one parts the crystal as it has relaxed around them. The rigid values are those of one cut. The cut one layer further along, or one that leaves the guests on the other half, can be weaker. Other defects of the same atoms in the crystal, such as an interstitial guest beside a vacancy, weren't searched, and may be lower. The z axis is the plane's normal, so a slab's upper face is (1 1 1).", "method": "r²SCAN in VASP 6.6.1 (a patched build), on 48 sites that are 12.3 Å thick, in a cell of 7.51 × 7.51 Å at 60°, with about 12.5 Å of vacuum once they're apart. The learned potential PET-MAD ranked the plane's cuts, of which r²SCAN's lowest was taken, and searched the clean faces for a reconstruction in this cell. It then relaxed the guest from the faces' outermost Co sites, and from each sort of Co site in the crystal, in 23 relaxations. r²SCAN relaxed the lowest forms, and every value and structure here is DFT's. In the crystal the plane's lattice and the cell's lean were held, and its height relaxed on the coarser mesh, so the traction at no opening isn't quite zero. Moments were tried with the guest in the crystal and on a face. In the guest's relaxations, the host's own atoms were given moments only on a face whose clean form has some. Proposed forms in which a layer peels off were left out, since in a metastable crystal they begin another phase. So were clean faces on which the search's heat or hard shakes had put an atom on another element's site, or sunk one metal below another, which takes diffusion. The slab's middle, with 16 of its atoms, was held as in the crystal. The rest was relaxed on 12 k-points, and the energy is on 36 k-points, with Methfessel–Paxton smearing of 0.2 eV and, where its faces differ, a dipole correction. A relaxation had that only if the slab has a gap and its two vacuum levels differ by over 1 eV. The closed cell has the same points in the plane, and its cut was opened by lengthening its third vector, with fewer points along that as it opens, which can move the curve's tail by up to 3% of the work. All values are from plane waves to 600 eV and the PAW datasets Co_sv_GW, Si and Zr_sv_GW. Stresses were corrected for the basis's Pulay stress. Moments, parallel on each face, were tried on any d elements among the atoms that lose bonds. A magnetic state is given if it's over 4 meV lower, so where moments are just setting in, a traction can be too high by a few per cent of the peak. PBEsol, RPBE and r²SCAN+rVV10 repeated the key energies, and the traction at r²SCAN's peak, as single points on its structures, strained to their own lattices, but for r²SCAN+rVV10, which is on r²SCAN's. The other functionals had the starting moments of r²SCAN's magnetic states, and tried no others. Bader's charges are from critic2. Neighbours are listed out to 2.81 Å, or to 1.22 times the nearest one's distance if that is more, and gaps are those on the k-mesh. There is no spin–orbit coupling, zero-point motion or temperature.", "known_errors": "Values of this sort haven't been checked against measurements. In a few tests, a finer k-mesh, a thicker slab or single points in a second code, our DFT code, moved a guest's change in the relaxed work by about 0.01 eV, or under 1% of its cell's work. A harder search of 9 random cases moved none by over 0.01 eV. Those forms are included, but a face, or a guest on a site, may have a lower one too. The changes in the rigid work and the traction depend far more on the guest's form, and on how it lies to the cut: with N in AlN, two equally low forms give the first as 0.0 and −1.0 eV. ", "agreement_on_that_change": "The methods agree on the sign. They span 0.44 eV, or 23% of their mean size.", "change_in_the_rigid_work_eV_per_guest": {"r2SCAN": -0.96, "PBEsol": -0.79, "RPBE": -0.74, "r2SCAN+rVV10": -0.96}, "change_in_the_peak_traction_percent": {"r2SCAN": -8.3, "PBEsol": -6.1, "RPBE": -6.0, "r2SCAN+rVV10": -8.5}, "agreement_on_the_traction's_change": "The methods agree on the sign. They span 2.5 percentage points, or 35% of their mean size.", "relaxed_work_of_separation_J_per_m2": {"with_guests": {"r2SCAN": 2.69, "PBEsol": 2.83, "RPBE": 2.11, "r2SCAN+rVV10": 3.17}, "clean": {"r2SCAN": 3.36, "PBEsol": 3.42, "RPBE": 2.63, "r2SCAN+rVV10": 3.84}}, "peak_traction_GPa": {"with_guests": {"r2SCAN": 28.2, "PBEsol": 27.4, "RPBE": 23.7, "r2SCAN+rVV10": 29.1}, "clean": {"r2SCAN": 30.7, "PBEsol": 29.2, "RPBE": 25.2, "r2SCAN+rVV10": 31.8}}, "cut": {"bonds_broken_in_the_cell": "8 Co–Si of 2.30 Å, 12 Si–Si of 2.66 Å", "outermost_atoms": "4 Si on both faces", "gap_between_its_atomic_planes_ang": 1.53}, "perfect_crystal_r2SCAN": {"space_group": "Fm-3m (225)", "conventional_cell_to_which_the_indices_refer": {"a_ang": 5.313}, "atoms": [{"element": "Si", "neighbours_ang": "4 Co at 2.300, 6 Si at 2.656", "bader_charge_e": 0.61}, {"element": "Co", "neighbours_ang": "8 Si at 2.300", "bader_charge_e": -1.22}]}, "guest_in_the_crystal_r2SCAN": {"distance_from_the_cut's_middle_ang": 1.46, "neighbours_ang": "2 Si at 2.575, 2 Si at 2.593, 1 Si at 2.643, 2 Si at 2.658, 1 Si at 2.709", "bader_charge_e": 1.27, "expansion_along_the_normal_ang": 0.2, "starts_on_the_coarser_mesh": [{"start": "one of the search's", "energy_eV": 1.05, "distance_from_the_cut's_middle_ang": 1.7, "neighbours_ang": "6 Si at 2.642, 2 Si at 2.674"}, {"start": "one of the search's", "ended": "as the one given"}], "structure": {"cell_ang": [[7.513, 0.0, 0.0], [3.757, 6.507, 0.0], [-3.757, -2.169, 12.465]], "atoms_ang": ["Si -0.225 0.070 1.133", "Co 1.722 1.167 1.394", "Si -1.918 -1.136 2.440", "Si 1.806 1.126 3.831", "Co 3.652 2.214 4.648", "Si -0.019 0.014 5.453", "Si 3.666 2.204 6.957", "Co 5.496 3.346 7.647", "Si 1.940 0.950 8.535", "Si 5.482 3.435 9.937", "Si 3.919 2.107 11.714", "Si 1.917 3.385 0.763", "Co 3.820 4.381 1.441", "Si -0.105 2.181 2.446", "Si 3.748 4.367 3.848", "Co 5.622 5.479 4.601", "Si 1.807 3.251 5.534", "Si 5.651 5.496 6.891", "Co 7.589 6.560 7.722", "Si 3.649 4.358 8.535", "Si 7.959 6.673 10.003", "Co 9.754 7.951 10.812", "Si 5.452 5.195 11.933", "Si 3.626 -0.022 0.844", "Co 5.427 1.062 1.775", "Si 1.885 -1.045 2.327", "Si 5.573 1.091 4.020", "Co 7.469 2.187 4.702", "Si 3.740 0.026 5.418", "Si 7.441 2.202 6.972", "Co 9.274 3.200 7.968", "Si 5.702 1.219 8.455", "Si 9.663 2.734 10.147", "Co 11.071 4.287 10.931", "Si 7.985 1.758 11.684", "Si 5.717 3.121 0.873", "Co 7.514 4.311 1.554", "Si 3.606 2.228 2.352", "Si 7.486 4.346 3.903", "Co 9.389 5.386 4.714", "Si 5.570 3.296 5.377", "Si 9.404 5.390 7.002", "Co 11.281 6.519 7.779", "Si 7.372 4.399 8.380", "Si 11.449 6.431 10.052", "Co 13.526 7.103 10.948", "Si 9.663 5.872 11.649", "Zr 7.758 4.246 11.057"]}}, "guest_on_a_face_r2SCAN": {"face": "upper", "height_over_the_host's_outermost_atom_ang": -0.2, "neighbours_ang": "3 Si at 2.647, 3 Si at 2.707, 1 Si at 2.909", "bader_charge_e": 1.42, "work_function_eV": {"upper_face": 4.52, "lower_face": 5.25}, "starts_on_the_coarser_mesh": [{"start": "one of the search's", "energy_eV": 0.01, "face": "upper", "height_over_the_host's_outermost_atom_ang": -0.53, "neighbours_ang": "1 Si at 2.589, 1 Si at 2.713, 2 Si at 2.729, 1 Si at 2.768, 1 Si at 3.066, 1 Si at 3.109"}, {"start": "one of the search's", "ended": "as the one given"}], "structure": {"cell_ang": [[7.513, 0.0, 0.0], [3.757, 6.507, 0.0], [0.0, 0.0, 23.2]], "atoms_ang": ["Si 0.001 -0.001 6.359", "Co 1.879 1.084 7.015", "Si -1.876 -1.083 7.782", "Si 1.878 1.084 9.311", "Co 3.758 2.168 10.084", "Si 0.001 -0.001 10.851", "Si 3.758 2.168 12.385", "Co 5.636 3.252 13.151", "Si 1.841 1.132 13.853", "Si 5.758 2.917 15.413", "Si 3.758 2.168 16.734", "Si 1.877 3.253 6.371", "Co 3.758 4.337 7.015", "Si 0.002 2.166 7.782", "Si 3.759 4.338 9.311", "Co 5.636 5.421 10.084", "Si 1.879 3.252 10.851", "Si 5.636 5.421 12.385", "Co 7.514 6.506 13.151", "Si 3.819 4.346 13.853", "Si 7.162 6.567 15.413", "Co 9.161 7.175 16.162", "Si 5.452 5.984 17.108", "Si 3.758 -0.003 6.371", "Co 5.635 1.083 7.015", "Si 1.876 -1.085 7.782", "Si 5.636 1.082 9.311", "Co 7.514 2.168 10.084", "Si 3.758 -0.001 10.851", "Si 7.514 2.168 12.385", "Co 9.393 3.252 13.151", "Si 5.613 1.026 13.853", "Si 9.622 3.526 15.413", "Co 11.746 4.344 16.162", "Si 7.119 1.727 17.108", "Si 5.637 3.254 6.371", "Co 7.514 4.337 7.033", "Si 3.758 2.168 7.784", "Si 7.514 4.337 9.327", "Co 9.393 5.421 10.084", "Si 5.636 3.252 10.851", "Si 9.393 5.421 12.385", "Co 11.271 6.506 13.151", "Si 7.514 4.337 13.997", "Si 11.271 6.506 15.382", "Co 12.905 7.998 16.162", "Si 9.972 5.300 17.108", "Zr 7.514 4.337 16.907"]}}, "clean_slab_r2SCAN": {"work_function_eV": 5.18, "largest_move_from_the_crystal's_sites_ang": 0.13}, "rigid_opening_with_guests_r2SCAN": {"columns": ["opening_ang", "energy_J_per_m2", "traction_GPa"], "rows": ["0 | 0.0 | 0.14", "0.25 | 0.365 | 24.3", "0.45 | 0.905 | 28.2", "0.65 | 1.448 | 25.6", "0.9 | 2.011 | 19.4", "1.4 | 2.671 | 7.9", "2.2 | 2.994 | 2.15", "apart | 3.168 | –"]}, "rigid_opening_clean_r2SCAN": {"columns": ["opening_ang", "energy_J_per_m2", "traction_GPa"], "rows": ["0 | 0.0 | 0.26", "0.25 | 0.413 | 27.4", "0.45 | 1.008 | 30.7", "0.65 | 1.592 | 27.8", "0.9 | 2.206 | 21.7", "1.4 | 2.965 | 8.74", "2.2 | 3.303 | 2.13", "apart | 3.483 | –"]}, "run_times": ["r²SCAN relaxation of the crystal, in VASP (3 atoms): 308 s on 16 vCPUs (AMD EPYC).", "a search of cuts and their faces on the learned potential PET-MAD (12 atoms): 137 s on 16 vCPUs (AMD EPYC).", "r²SCAN relaxation of a slab, in VASP (12 atoms): 351 s on 16 vCPUs (AMD EPYC).", "r²SCAN trial of moments, in VASP (12 atoms): 298 s on 16 vCPUs (AMD EPYC).", "r²SCAN relaxation of a slab, from a shake, in VASP (12 atoms): 1,042 s on 16 vCPUs (AMD EPYC).", "a search of faces in a wider cell on the learned potential PET-MAD (48 atoms): 254 s on 16 vCPUs (Intel Xeon).", "r²SCAN relaxation of a slab, in VASP, 3 runs (48 atoms): 538 to 4,903 s each on 32 vCPUs (AMD EPYC, Intel Xeon).", "r²SCAN trial of moments, in VASP, 4 runs (48 atoms): 1,236 to 2,736 s each on 32 vCPUs (AMD EPYC).", "r²SCAN relaxation of a slab, from a shake, in VASP (48 atoms): 2,928 s on 32 vCPUs (AMD EPYC).", "a search of a guest's sites on the learned potential PET-MAD (48 atoms): 191 s on 16 vCPUs (AMD EPYC).", "r²SCAN single point of the closed cell, in VASP, 3 runs (48 atoms): 535 to 3,397 s each on 32 vCPUs (AMD EPYC, Intel Xeon).", "r²SCAN single point of a slab, in VASP, 4 runs (48 atoms): 1,134 to 9,800 s each on 32 vCPUs (AMD EPYC).", "r²SCAN single point of a partly opened cut, in VASP, 12 runs (48 atoms): 600 to 4,406 s each on 32 vCPUs (AMD EPYC, Intel Xeon).", "PBEsol relaxation of the crystal, in VASP (3 atoms): 21 s on 16 vCPUs (AMD EPYC).", "PBEsol single point of the closed cell, in VASP, 2 runs (48 atoms): 426 to 2,027 s each on 32 vCPUs (AMD EPYC, Intel Xeon).", "PBEsol single point of a slab, in VASP, 4 runs (48 atoms): 687 to 2,194 s each on 32 vCPUs (AMD EPYC, Intel Xeon).", "PBEsol single point of a partly opened cut, in VASP, 2 runs (48 atoms): 433 to 2,704 s each on 32 vCPUs (AMD EPYC).", "RPBE relaxation of the crystal, in VASP (3 atoms): 29 s on 16 vCPUs (AMD EPYC).", "RPBE single point of the closed cell, in VASP, 2 runs (48 atoms): 679 to 2,255 s each on 32 vCPUs (AMD EPYC).", "RPBE single point of a slab, in VASP, 4 runs (48 atoms): 578 to 2,013 s each on 32 vCPUs (AMD EPYC).", "RPBE single point of a partly opened cut, in VASP, 2 runs (48 atoms): 501 to 2,574 s each on 32 vCPUs (AMD EPYC, Intel Xeon).", "r²SCAN+rVV10 single point of the closed cell, in VASP, 2 runs (48 atoms): 1,139 to 1,962 s each on 32 vCPUs (AMD EPYC, Intel Xeon).", "r²SCAN+rVV10 single point of a slab, in VASP, 4 runs (48 atoms): 1,374 to 3,688 s each on 32 vCPUs (AMD EPYC, Intel Xeon).", "r²SCAN+rVV10 single point of a partly opened cut, in VASP, 2 runs (48 atoms): 1,111 to 2,890 s each on 32 vCPUs (AMD EPYC).", "r²SCAN relaxation of the crystal with its guest, in VASP, 2 runs (48 atoms): 1,627 to 4,223 s each on 32 vCPUs (AMD EPYC, Intel Xeon)."]}